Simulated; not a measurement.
{"material": "P6/mmm ZrB₂(10-11) on Pa-3 ZnSe₂(110)", "family": "metals on semiconductors and insulators", "design": {"substrate": "ZnSe2", "film": "ZrB2", "fit": 1}, "method": "One abrupt interface between two stoichiometric slabs in vacuum, at 0 K, with the film strained to the substrate. Indices are on the axes of each space group's standard setting. Each crystal was relaxed beforehand in r²SCAN+rVV10 in VASP. The learned potential PET-MAD ranked its faces and endings, and with D3 chose the arrangement, and but for magnetic metals and some other magnets set the film's thinning and inner displacements and each slab's far face, which DFT holds as they are. r²SCAN+rVV10 in our DFT code (PAW, 480 eV, dipole correction) relaxed up to 6 Å on each side of the interface, and the same atoms of each slab alone, for up to three pairs of endings. The values are those of the pair with the highest work of separation less the cost of its two cuts, which is the potential's less what the bare slabs gain in DFT. Band edges are those of the unstrained bulk crystals in HSE06, plus any spin–orbit shift from r²SCAN in VASP, lined up by the atoms' potentials in each slab's middle, and followed to the interface along any field there.", "check_against_measurements": {"summary": "The barriers were compared with published measurements on 249 pairs, whatever face was measured and with a pair's two barriers related by its measured gap, and were 0.45 eV off for electrons and 0.53 for holes (root mean square), with the largest misses on wide gaps. Their differences between two substrates under one metal beat predicting none, though for electrons only narrowly without the gaps of over 5 eV, but those between two metals on one substrate didn't: they were 0.44 eV off against 0.38, though 70% of those measured at 0.2 eV or more had the right sign. The works were compared with those of 62 pairs, mostly from liquid drops on ceramics or glass and then raised by 28% (the median by which the solid metals' calculated surface energies exceed their liquids' measured surface tensions), and were 0.76 J/m² too high on average, most of all on nitrides, SiC and diamond, and their differences were worse than predicting none (1.04 against 0.54 J/m²). The dipole is unchecked. Where two metals' barriers were calculated to differ by 0.65 eV or more, the measured difference was typically a third of that, so a ranking of metals is the calculation's, and may not hold in real contacts. The 25 electron barriers that were calculated at 0.6 eV or less, with 1.5 eV or more for holes, were 0.5 eV too low on average. About a fifth of the library was added after this comparison: most of its magnets, ordered alloys and semimetals, every crystal of over 24 atoms, and those with Pr, Nd or a noble gas. Eleven electron barriers with those metals, seven of them Cr's, were then 0.77 eV off, or 0.43 without Cr on BN, which was 2.2 eV too low. Three more were stopped unfinished.", "properties": {"electron barrier": {"bar": "missed, with an error in a change of substrate of 0.63 eV, against a bar of 0.40 and 1.31 for predicting no change", "least_change_taken_as_resolved": "0.65 eV"}, "hole barrier": {"bar": "missed, with an error in a change of substrate of 0.80 eV, against a bar of 0.40 and 1.71 for predicting no change", "least_change_taken_as_resolved": "0.8 eV"}}, "failed": {"a barrier's change between two metals on one substrate": "an error of 0.44 eV, against a bar of 0.40 and 0.38 for predicting no change", "work of separation": "an error in a change of 1.04 J/m², against a bar of 0.45 and 0.54 for predicting no change"}}, "known_limit": "Against measurements of liquid metals on crystals with a gap, this method's works of separation did worse than predicting no change. They are those of ideal, clean faces, and can be many times the measured ones, above all on diamond, SiC and nitrides.", "warnings": ["Nothing tests how far the two crystals would react in time, or whether this interface could be grown. Other faces, endings or oxygen contents can give very different values."], "caution": "Some of these results are doubtful; see the notes after them.", "substrate": {"formula": "ZnSe2", "space_group": "Pa-3", "lattice_lengths_A": [6.28, 6.28, 6.28], "face": "(110)", "cells_in_the_ending": 1, "outer_planes_before_relaxing": "Se, Zn₂Se₂ at 1.0 Å, Se₂ at 2.1 Å (the cut goes through a plane of Se₂, and leaves it partly filled, with Se)", "on_the_relaxed_bare_face": "each element's outermost atom lies at a depth of 0.0 Å for Se and 1.4 Å for Zn", "hse06_gap_eV": 1.65, "r2scan_rvv10_gap_without_spin_orbit_coupling_eV": 1.12, "spin_orbit_coupling_included": true, "bare_ionisation_energy_eV": 5.49, "bare_electron_affinity_eV": 3.84}, "film": {"formula": "ZrB2", "space_group": "P6/mmm", "lattice_lengths_A": [3.165, 3.165, 3.547], "face": "(10-11)", "cells_in_the_ending": 1, "outer_planes_before_relaxing": "B, Zr at 0.4 Å, B at 0.7 Å, B at 2.2 Å", "on_the_relaxed_bare_face": "each element's outermost atom lies at a depth of 0.0 Å for B and 0.2 Å for Zr", "note": "The lattice lengths are the unstrained crystal's, and the bare levels the strained film's.", "bare_work_function_eV": 4.11}, "fit": "4 cells of ZrB₂(10-11) on 1 of ZnSe₂(110), with [1-210] along [001], in 55.8 Å² and 132 atoms; the film is strained by −0.8% and −0.9% in the plane and +0.3% along its normal", "values": {"electron_barrier_eV": 1.12, "hole_barrier_eV": 0.53, "work_of_separation_J_per_m2": 2.09, "shortest_distance_across_A": 2.01, "interface_dipole_eV": -0.84}, "standard_errors": {}, "definitions": {"electron_barrier_eV": "The substrate's conduction edge less the Fermi level.", "hole_barrier_eV": "The Fermi level less the substrate's valence edge.", "work_of_separation_J_per_m2": "The energy to part the interface into two relaxed slabs, with the film still strained.", "shortest_distance_across_A": "The shortest distance between an atom of the substrate and one of the film.", "interface_dipole_eV": "How far joining raises the film's levels against the substrate's, from where a common vacuum level puts them."}, "search": ["the learned potential PET-MAD, with D3's dispersion, relaxed 32 placings, and has a work of separation of 2.35 J/m² for this one", "ZnSe₂ ends, before relaxing and in one cell of its face, in Se, Zn₂Se₂ at 1.0 Å, Se₂ at 2.1 Å (the cut goes through a plane of Se₂, and leaves it partly filled, with Se)", "ZrB₂ ends, before relaxing and in one cell of its face, in B, Zr at 0.4 Å, B at 0.7 Å, B at 2.2 Å"], "other_endings": [], "bonding": "shortest distance across 2.01 Å (B–Se, the film's atom first); contacts within 1.17 times their covalent radii and 0.7 Å of both atoms' shortest: B–Se 3.6 per nm² at 2.01 Å, B–Zn 3.6 per nm² at 2.11–2.17 Å, Zr–Se 7.2 per nm² at 2.71–2.99 Å", "structure": {"cell_A": [[6.28, 0.0, 0.0], [0.0, 8.881, 0.0], [0.0, 0.0, 48.0]], "symbols": "Se Zn Zn Se Se Se Se Zn Zn Se Se Se Se Zn Zn Se Se Se Se Zn Zn Se Se Se Se Zn Zn Se Se Se Se Zn Zn Se Se Se Se Zn Zn Se Se Se Se Zn Zn Se Se Se Se Zn Zn Se Se Se Se Zn Zn Se Se Se B Zr B B Zr B B Zr B B Zr B B Zr B B Zr B B Zr B B Zr B B Zr B B Zr B B Zr B B Zr B B Zr B B Zr B B Zr B B Zr B B Zr B B Zr B B Zr B B Zr B B Zr B B Zr B B Zr B B Zr B", "substrate_atoms": 60, "positions_from_the_learned_potential_A": [[5.27, 6.66, 6.65], [3.24, 2.3, 8.14], [3.23, 6.68, 7.98], [5.52, 1.34, 7.56], [0.81, 3.15, 7.63], [0.6, 6.74, 8.42], [3.87, 4.52, 9.03], [6.22, 0.06, 9.71], [0.17, 4.4, 9.8], [2.38, 0.93, 9.98], [3.82, 7.94, 10.03], [2.46, 4.44, 10.95], [5.61, 2.23, 11.16], [3.14, 6.66, 12.14], [3.14, 2.22, 12.14], [5.6, 5.69, 12.14], [0.68, 7.63, 12.14], [0.68, 2.22, 13.1], [3.82, 0.0, 13.39], [0.0, 4.44, 14.36], [0.0, 0.0, 14.36], [2.46, 5.41, 14.36], [3.82, 3.47, 14.36], [2.46, 0.0, 15.32], [5.6, 6.66, 15.61], [3.14, 2.22, 16.58], [3.14, 6.66, 16.58], [5.6, 1.25, 16.58], [0.68, 3.19, 16.58], [0.68, 6.66, 17.54], [3.82, 4.44, 17.83], [0.0, 0.0, 18.8], [0.0, 4.44, 18.8], [2.46, 0.97, 18.8], [3.82, 7.91, 18.8], [2.46, 4.44, 19.76], [5.6, 2.22, 20.05], [3.14, 6.66, 21.02], [3.14, 2.22, 21.02], [5.6, 5.69, 21.02], [0.68, 7.63, 21.02], [0.68, 2.22, 21.99], [3.82, 0.0, 22.27], [6.2, 4.42, 23.29], [6.26, 0.09, 23.26], [2.42, 5.32, 23.13], [3.8, 3.42, 23.22], [2.48, 8.88, 24.21], [5.67, 6.74, 24.48], [3.17, 2.2, 25.52], [3.17, 6.57, 25.13], [5.58, 1.16, 25.51], [0.57, 3.13, 25.52], [0.91, 6.49, 26.31], [3.93, 4.42, 26.61], [1.39, 8.12, 28.05], [5.92, 3.56, 27.9], [2.62, 1.32, 27.85], [4.36, 7.3, 28.31], [2.18, 4.59, 28.26], [1.17, 8.3, 41.35], [5.88, 1.3, 41.11], [5.88, 7.69, 40.87], [5.88, 6.55, 39.32], [1.17, 8.5, 38.93], [5.88, 1.56, 38.62], [5.88, 0.45, 37.14], [5.88, 6.83, 36.79], [1.17, 8.78, 36.43], [1.17, 7.68, 34.98], [5.88, 0.75, 34.62], [5.88, 7.13, 34.27], [1.17, 1.59, 32.79], [1.17, 7.96, 32.5], [5.88, 1.03, 32.08], [5.89, 8.8, 30.65], [1.18, 1.81, 30.19], [1.17, 8.19, 30.11], [2.74, 3.86, 41.35], [1.17, 5.74, 41.11], [1.17, 3.25, 40.87], [1.17, 2.11, 39.32], [2.74, 4.06, 38.93], [1.17, 6.0, 38.62], [1.17, 4.89, 37.14], [1.17, 2.39, 36.79], [2.74, 4.34, 36.43], [2.74, 3.24, 34.98], [1.17, 5.19, 34.63], [1.17, 2.69, 34.26], [2.74, 6.02, 32.81], [2.74, 3.52, 32.47], [1.17, 5.46, 32.12], [1.15, 4.33, 30.71], [2.74, 6.29, 30.28], [2.75, 3.84, 30.05], [4.31, 8.3, 41.35], [2.74, 1.3, 41.11], [2.74, 7.69, 40.87], [2.74, 6.55, 39.32], [4.31, 8.5, 38.93], [2.74, 1.56, 38.62], [2.74, 0.45, 37.14], [2.74, 6.83, 36.79], [4.31, 8.78, 36.43], [4.31, 7.68, 34.98], [2.74, 0.75, 34.62], [2.74, 7.13, 34.27], [4.31, 1.59, 32.78], [4.31, 7.96, 32.49], [2.74, 1.03, 32.08], [2.74, 8.77, 30.71], [4.28, 1.82, 30.2], [4.32, 8.27, 30.06], [5.88, 3.86, 41.35], [4.31, 5.74, 41.11], [4.31, 3.25, 40.87], [4.31, 2.11, 39.32], [5.88, 4.06, 38.93], [4.31, 6.0, 38.62], [4.31, 4.89, 37.14], [4.31, 2.39, 36.79], [5.88, 4.34, 36.43], [5.88, 3.24, 34.98], [4.31, 5.19, 34.63], [4.31, 2.69, 34.26], [5.88, 6.02, 32.8], [5.88, 3.51, 32.47], [4.32, 5.46, 32.1], [4.33, 4.34, 30.65], [5.9, 6.26, 30.27], [5.88, 3.78, 30.01]], "relaxed_positions_A": [[5.27, 6.66, 6.65], [3.24, 2.3, 8.14], [3.23, 6.68, 7.98], [5.52, 1.34, 7.56], [0.81, 3.15, 7.63], [0.6, 6.74, 8.42], [3.87, 4.52, 9.03], [6.22, 0.06, 9.71], [0.17, 4.4, 9.8], [2.38, 0.93, 9.98], [3.82, 7.94, 10.03], [2.46, 4.44, 10.95], [5.61, 2.23, 11.16], [3.14, 6.66, 12.14], [3.14, 2.22, 12.14], [5.6, 5.69, 12.14], [0.68, 7.63, 12.14], [0.68, 2.22, 13.1], [3.82, 0.0, 13.39], [0.0, 4.44, 14.36], [0.0, 0.0, 14.36], [2.46, 5.41, 14.36], [3.82, 3.47, 14.36], [2.46, 0.0, 15.32], [5.6, 6.66, 15.61], [3.14, 2.22, 16.58], [3.14, 6.66, 16.58], [5.6, 1.25, 16.58], [0.68, 3.19, 16.58], [0.68, 6.66, 17.54], [3.82, 4.44, 17.83], [0.0, 0.0, 18.8], [0.0, 4.44, 18.8], [2.46, 0.97, 18.8], [3.82, 7.91, 18.8], [2.46, 4.44, 19.76], [5.6, 2.22, 20.05], [3.14, 6.66, 21.02], [3.14, 2.22, 21.02], [5.6, 5.69, 21.02], [0.68, 7.63, 21.02], [0.68, 2.22, 21.99], [3.82, 0.0, 22.27], [6.18, 4.42, 23.28], [6.25, 0.1, 23.28], [2.43, 5.32, 23.14], [3.8, 3.41, 23.22], [2.48, 8.86, 24.23], [5.66, 6.73, 24.48], [3.17, 2.18, 25.51], [3.16, 6.54, 25.16], [5.58, 1.16, 25.52], [0.58, 3.15, 25.5], [0.88, 6.45, 26.31], [3.91, 4.41, 26.63], [1.38, 8.1, 28.03], [5.9, 3.52, 27.88], [2.57, 1.31, 27.85], [4.34, 7.27, 28.32], [2.16, 4.53, 28.3], [1.18, 8.33, 41.39], [5.89, 1.33, 41.14], [5.89, 7.72, 40.91], [5.89, 6.58, 39.36], [1.18, 8.53, 38.96], [5.89, 1.58, 38.65], [5.89, 0.48, 37.18], [5.89, 6.86, 36.83], [1.18, 8.81, 36.47], [1.18, 7.71, 35.02], [5.89, 0.78, 34.66], [5.89, 7.14, 34.31], [1.18, 1.6, 32.8], [1.18, 7.98, 32.52], [5.89, 1.04, 32.1], [5.9, 8.82, 30.66], [1.19, 1.84, 30.2], [1.18, 8.21, 30.12], [2.75, 3.88, 41.39], [1.18, 5.77, 41.14], [1.18, 3.28, 40.91], [1.18, 2.14, 39.36], [2.75, 4.09, 38.96], [1.18, 6.03, 38.65], [1.18, 4.92, 37.18], [1.18, 2.42, 36.83], [2.75, 4.37, 36.47], [2.75, 3.26, 35.02], [1.18, 5.21, 34.66], [1.18, 2.7, 34.3], [2.75, 6.03, 32.83], [2.75, 3.54, 32.49], [1.17, 5.47, 32.15], [1.16, 4.36, 30.73], [2.75, 6.3, 30.28], [2.76, 3.84, 30.09], [4.32, 8.33, 41.39], [2.75, 1.33, 41.14], [2.75, 7.72, 40.91], [2.75, 6.58, 39.36], [4.32, 8.53, 38.96], [2.75, 1.58, 38.65], [2.75, 0.48, 37.18], [2.75, 6.86, 36.83], [4.32, 8.81, 36.47], [4.32, 7.71, 35.02], [2.75, 0.77, 34.65], [2.75, 7.15, 34.3], [4.32, 1.6, 32.8], [4.33, 7.97, 32.5], [2.75, 1.04, 32.1], [2.74, 8.78, 30.73], [4.3, 1.83, 30.23], [4.33, 8.29, 30.06], [5.89, 3.88, 41.39], [4.32, 5.77, 41.14], [4.32, 3.28, 40.91], [4.32, 2.14, 39.36], [5.89, 4.09, 38.96], [4.32, 6.03, 38.65], [4.32, 4.92, 37.18], [4.32, 2.42, 36.83], [5.89, 4.37, 36.47], [5.89, 3.26, 35.02], [4.32, 5.21, 34.66], [4.32, 2.71, 34.3], [5.89, 6.04, 32.83], [5.88, 3.53, 32.49], [4.33, 5.48, 32.12], [4.34, 4.34, 30.69], [5.9, 6.28, 30.3], [5.88, 3.79, 30.04]], "largest_force_eV_per_A": 0.012}, "notes_on_the_results": {"warnings": ["ZnSe₂'s bare levels, and so the dipole, are those of its partly filled plane, and may be far from a real surface's. So may the line-up, where the crystals hardly bond.", "The joined cell has rearranged, moving an atom of Zn in ZnSe₂ by 1.6 Å, and another search could end elsewhere.", "The crystals have begun to react or mix, and the values include that. These atoms have lost at least half of their shortest bonds to their own crystal, and are bonded to the other: 1 Se of ZnSe₂ (from Zn to B)."]}, "run_times": ["structure search with the learned potential PET-MAD and D3 (132 atoms): 380 s on 16 vCPUs (AMD EPYC).", "r²SCAN+rVV10 potentials and edges of a bulk crystal in our DFT code (12 atoms): 4 s on 16 vCPUs (AMD EPYC).", "HSE06 band edges of a bulk crystal in our DFT code (12 atoms): 35 s on 16 vCPUs (Intel Xeon).", "r²SCAN+rVV10 relaxation of a slab in our DFT code, 3 runs (60 to 132 atoms): 68 to 524 s each on 16 vCPUs (Intel Xeon).", "r²SCAN+rVV10 single point of a slab in our DFT code, 3 runs (60 to 132 atoms): 55 to 532 s each on 16 vCPUs (Intel Xeon)."]}